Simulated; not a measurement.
{"series": "Reactions with SiH4 in the gas: exchange of ligands, by its Si–H, at a precursor's Cl", "what_changes": "the precursor, which may be a fragment of one or the product of its earlier exchanges, and may never have been made", "about": "These values are gathered from the members' own records, and the series may have further members that aren't given here. A pair of members is compared in the methods that have both. The methods disagree on it if two put it in opposite orders, each by more than any stated margin, and it's otherwise too close to tell if one is within that margin. Signs are counted likewise. A percentage is null where the mean size is within the margin. Agreement between methods doesn't show that they're right.", "quantities": [{"quantity": "the reaction's enthalpy at 298 K, in kJ/mol", "methods_and_checks": ["Single points in def2-TZVPD in PySCF, on ωB97X-D3(BJ) structures (or in a few cases ωB97X-V's) that the learned potential OrbMol-v2 proposed, with harmonic thermal terms. Each is one reaction of free molecules in the gas, which was listed by rule, and the pair may react faster in another way. Against measurements on small molecules, ωB97M-V missed three of our five marks. Its reaction enthalpies are off by 7 kJ/mol on average (8%) in 27 cases with no transition metal, which passed, and by 20 (24%) in 14 with one, which missed. Its 16 rates of abstraction are off threefold on average, which passed. Its 12 other rates are off twentyfold, and their changes between like cases by 106%, which missed. The worst are its only two of transition metals: Ti(NMe2)4 with NH3 is ten million times too slow, for no known reason, and Fe(CO)4 with H2, which changes spin, 20,000 times too fast. Its 20 activation energies are off by 7 kJ/mol (42%), which missed. In that order CCSD(T), which lacks that Ti case, is off by 6%, 16%, elevenfold, eightfold and 21%. Four more cases have no calculated rate. Nearly all the rates are of silanes and germanes, and none is of Mo, W, Ru, Rh or Ir, nor of an exchange between centres, a silylation, an addition to an oxo or a transfer of O."], "members": [{"member": "AlH2Cl + SiH4 → AlH3 + SiH3Cl", "ωB97M-V": 76.3, "PW6B95-D3(BJ)": 77.3, "PBE0-D3(BJ)": 76.4, "r²SCAN-D4": 80.1}, {"member": "AlHCl2 + SiH4 → AlH2Cl + SiH3Cl", "ωB97M-V": 70.0, "PW6B95-D3(BJ)": 70.8, "PBE0-D3(BJ)": 70.2, "r²SCAN-D4": 74.2}, {"member": "BCl3 + SiH4 → BHCl2 + SiH3Cl", "ωB97M-V": -13.2, "PW6B95-D3(BJ)": -13.0, "PBE0-D3(BJ)": -10.8, "r²SCAN-D4": -9.8}, {"member": "BHCl2 + SiH4 → BH2Cl + SiH3Cl", "ωB97M-V": 2.8, "PW6B95-D3(BJ)": 4.5, "PBE0-D3(BJ)": 6.2, "r²SCAN-D4": 7.2}, {"member": "GeH2Cl2 + SiH4 → GeH3Cl + SiH3Cl", "ωB97M-V": -17.5, "PW6B95-D3(BJ)": -15.9, "PBE0-D3(BJ)": -16.2, "r²SCAN-D4": -16.2}, {"member": "GeH3Cl + SiH4 → GeH4 + SiH3Cl", "ωB97M-V": -21.3, "PW6B95-D3(BJ)": -19.6, "PBE0-D3(BJ)": -20.4, "r²SCAN-D4": -21.9}, {"member": "HfH2Cl2 + SiH4 → HfH3Cl + SiH3Cl", "ωB97M-V": 129.8, "PW6B95-D3(BJ)": 134.2, "PBE0-D3(BJ)": 132.9, "r²SCAN-D4": 137.9}, {"member": "HfH3Cl + SiH4 → HfH4 + SiH3Cl", "ωB97M-V": 135.6, "PW6B95-D3(BJ)": 139.5, "PBE0-D3(BJ)": 137.9, "r²SCAN-D4": 142.9}, {"member": "HfHCl3 + SiH4 → HfH2Cl2 + SiH3Cl", "ωB97M-V": 121.2, "PW6B95-D3(BJ)": 126.2, "PBE0-D3(BJ)": 125.3, "r²SCAN-D4": 130.3}, {"member": "InH2Cl + SiH4 → InH3 + SiH3Cl", "ωB97M-V": 36.3, "PW6B95-D3(BJ)": 40.8, "PBE0-D3(BJ)": 38.5, "r²SCAN-D4": 40.9}, {"member": "InHCl2 + SiH4 → InH2Cl + SiH3Cl", "ωB97M-V": 18.9, "PW6B95-D3(BJ)": 22.3, "PBE0-D3(BJ)": 20.4, "r²SCAN-D4": 21.8}, {"member": "MoH(O)2Cl + SiH4 → MoH2(O)2 + SiH3Cl", "ωB97M-V": 59.2, "PW6B95-D3(BJ)": 66.7, "PBE0-D3(BJ)": 66.1, "r²SCAN-D4": 72.3}, {"member": "MoH2(O)Cl2 + SiH4 → MoH3(O)Cl + SiH3Cl", "note": "Its own record has doubts.", "ωB97M-V": -4.4, "PW6B95-D3(BJ)": 5.3, "PBE0-D3(BJ)": 3.9, "r²SCAN-D4": 11.3}, {"member": "MoH2Cl2 + SiH4 → MoH3Cl + SiH3Cl (MoH2Cl2 as a triplet) (MoH3Cl as a triplet)", "note": "Its own record has doubts.", "ωB97M-V": 62.2, "PW6B95-D3(BJ)": 68.3, "PBE0-D3(BJ)": 65.8, "r²SCAN-D4": 68.4}, {"member": "MoH2Cl3 + SiH4 → MoH3Cl2 + SiH3Cl", "note": "Its own record has doubts.", "ωB97M-V": 10.3, "PW6B95-D3(BJ)": 18.5, "PBE0-D3(BJ)": 16.6, "r²SCAN-D4": 19.3}, {"member": "MoH3Cl + SiH4 → MoH4 + SiH3Cl (MoH3Cl as a triplet) (MoH4 as a triplet)", "ωB97M-V": 70.2, "PW6B95-D3(BJ)": 74.5, "PBE0-D3(BJ)": 72.0, "r²SCAN-D4": 74.8}, {"member": "MoH3Cl2 + SiH4 → MoH4Cl + SiH3Cl", "note": "Its own record has doubts.", "ωB97M-V": 64.6, "PW6B95-D3(BJ)": 71.7, "PBE0-D3(BJ)": 68.6, "r²SCAN-D4": 72.2}, {"member": "MoHCl3 + SiH4 → MoH2Cl2 + SiH3Cl (MoHCl3 as a triplet) (MoH2Cl2 as a triplet)", "ωB97M-V": 49.8, "PW6B95-D3(BJ)": 59.0, "PBE0-D3(BJ)": 57.3, "r²SCAN-D4": 61.7}, {"member": "MoHCl4 + SiH4 → MoH2Cl3 + SiH3Cl", "ωB97M-V": -48.9, "PW6B95-D3(BJ)": -31.7, "PBE0-D3(BJ)": -35.4, "r²SCAN-D4": -20.8}, {"member": "NbH2Cl3 + SiH4 → NbH3Cl2 + SiH3Cl", "note": "Its own record has doubts.", "ωB97M-V": 36.4, "PW6B95-D3(BJ)": 46.2, "PBE0-D3(BJ)": 44.4, "r²SCAN-D4": 52.4}, {"member": "NbH3Cl2 + SiH4 → NbH4Cl + SiH3Cl", "ωB97M-V": 120.5, "PW6B95-D3(BJ)": 126.1, "PBE0-D3(BJ)": 125.6, "r²SCAN-D4": 131.1}, {"member": "NbHCl4 + SiH4 → NbH2Cl3 + SiH3Cl", "ωB97M-V": 35.9, "PW6B95-D3(BJ)": 48.8, "PBE0-D3(BJ)": 46.7, "r²SCAN-D4": 57.0}, {"member": "NiH(tmeda)Cl + SiH4 → NiH2(tmeda) + SiH3Cl (tmeda is tetramethylethylenediamine, C6H16N2) (NiH(tmeda)Cl as a triplet)", "note": "Its own record has doubts.", "ωB97M-V": 61.2, "PW6B95-D3(BJ)": 63.2, "PBE0-D3(BJ)": 66.2, "r²SCAN-D4": 37.5}, {"member": "NiHCl + SiH4 → NiH2 + SiH3Cl (NiHCl as a triplet) (NiH2 as a triplet)", "note": "Its own record has doubts.", "ωB97M-V": 60.5, "PW6B95-D3(BJ)": 64.6, "PBE0-D3(BJ)": 63.5, "r²SCAN-D4": 61.6}, {"member": "PtHCl(CO)2 + SiH4 → PtH2(CO)2 + SiH3Cl", "ωB97M-V": -45.1, "PW6B95-D3(BJ)": -40.4, "PBE0-D3(BJ)": -43.1, "r²SCAN-D4": -42.0}, {"member": "RhH2Cl + SiH4 → RhH3 + SiH3Cl", "ωB97M-V": -49.7, "PW6B95-D3(BJ)": -46.6, "PBE0-D3(BJ)": -51.0, "r²SCAN-D4": -48.7}, {"member": "RhHCl2 + SiH4 → RhH2Cl + SiH3Cl (RhHCl2 as a triplet)", "note": "Its own record has doubts.", "ωB97M-V": -64.3, "PW6B95-D3(BJ)": -53.1, "PBE0-D3(BJ)": -50.5, "r²SCAN-D4": -35.5}, {"member": "RuHCl(CO)3 + SiH4 → RuH2(CO)3 + SiH3Cl", "note": "Its own record has doubts.", "ωB97M-V": 4.4, "PW6B95-D3(BJ)": 8.1, "PBE0-D3(BJ)": 3.8, "r²SCAN-D4": 5.5}, {"member": "RuHCl3 + SiH4 → RuH2Cl2 + SiH3Cl (RuH2Cl2 as a triplet)", "note": "Its own record has doubts.", "ωB97M-V": -87.0, "PW6B95-D3(BJ)": -75.6, "PBE0-D3(BJ)": -84.9, "r²SCAN-D4": -79.2}, {"member": "ScH2Cl + SiH4 → ScH3 + SiH3Cl", "ωB97M-V": 141.0, "PW6B95-D3(BJ)": 147.4, "PBE0-D3(BJ)": 146.2, "r²SCAN-D4": 151.2}, {"member": "ScHCl2 + SiH4 → ScH2Cl + SiH3Cl", "ωB97M-V": 136.0, "PW6B95-D3(BJ)": 143.2, "PBE0-D3(BJ)": 142.3, "r²SCAN-D4": 148.0}, {"member": "SiCl4 + SiH4 → SiHCl3 + SiH3Cl", "ωB97M-V": 1.3, "PW6B95-D3(BJ)": 0.3, "PBE0-D3(BJ)": 0.6, "r²SCAN-D4": 2.0}, {"member": "SiH2Cl2 + SiH4 → SiH3Cl + SiH3Cl", "ωB97M-V": 7.7, "PW6B95-D3(BJ)": 7.6, "PBE0-D3(BJ)": 7.8, "r²SCAN-D4": 8.8}, {"member": "SiHCl3 + SiH4 → SiH2Cl2 + SiH3Cl", "ωB97M-V": 8.0, "PW6B95-D3(BJ)": 7.4, "PBE0-D3(BJ)": 7.7, "r²SCAN-D4": 9.3}, {"member": "SnH2Cl2 + SiH4 → SnH3Cl + SiH3Cl", "ωB97M-V": -4.3, "PW6B95-D3(BJ)": -1.3, "PBE0-D3(BJ)": -2.8, "r²SCAN-D4": -1.3}, {"member": "SnH3Cl + SiH4 → SnH4 + SiH3Cl", "ωB97M-V": -4.0, "PW6B95-D3(BJ)": -1.0, "PBE0-D3(BJ)": -3.0, "r²SCAN-D4": -2.4}, {"member": "SnHCl + SiH4 → SnH2 + SiH3Cl", "ωB97M-V": 46.7, "PW6B95-D3(BJ)": 53.4, "PBE0-D3(BJ)": 50.1, "r²SCAN-D4": 53.2}, {"member": "SnHCl3 + SiH4 → SnH2Cl2 + SiH3Cl", "ωB97M-V": -9.8, "PW6B95-D3(BJ)": -7.2, "PBE0-D3(BJ)": -8.4, "r²SCAN-D4": -6.7}, {"member": "TaH(CH3)3Cl + SiH4 → TaH2(CH3)3 + SiH3Cl", "ωB97M-V": 90.0, "PW6B95-D3(BJ)": 94.3, "PBE0-D3(BJ)": 92.3, "r²SCAN-D4": 96.1}, {"member": "TaH2Cl3 + SiH4 → TaH3Cl2 + SiH3Cl", "ωB97M-V": 57.7, "PW6B95-D3(BJ)": 68.8, "PBE0-D3(BJ)": 65.0, "r²SCAN-D4": 74.2}, {"member": "TaH3Cl2 + SiH4 → TaH4Cl + SiH3Cl", "ωB97M-V": 116.1, "PW6B95-D3(BJ)": 123.5, "PBE0-D3(BJ)": 123.8, "r²SCAN-D4": 128.5}, {"member": "TaHCl4 + SiH4 → TaH2Cl3 + SiH3Cl", "ωB97M-V": 54.9, "PW6B95-D3(BJ)": 61.3, "PBE0-D3(BJ)": 59.9, "r²SCAN-D4": 64.3}, {"member": "TiH(CH3)Cl2 + SiH4 → TiH2(CH3)Cl + SiH3Cl", "ωB97M-V": 113.7, "PW6B95-D3(BJ)": 121.9, "PBE0-D3(BJ)": 121.8, "r²SCAN-D4": 129.0}, {"member": "TiH(N(CH3)2)2Cl + SiH4 → TiH2(N(CH3)2)2 + SiH3Cl", "note": "Its own record has doubts.", "ωB97M-V": 125.3, "PW6B95-D3(BJ)": 133.4, "PBE0-D3(BJ)": 132.6, "r²SCAN-D4": 141.8}, {"member": "TiH2Cl2 + SiH4 → TiH3Cl + SiH3Cl", "note": "Its own record has doubts.", "ωB97M-V": 115.2, "PW6B95-D3(BJ)": 123.4, "PBE0-D3(BJ)": 123.2, "r²SCAN-D4": 130.9}, {"member": "TiH2CpCl + SiH4 → TiH3Cp + SiH3Cl (Cp is cyclopentadienyl, C5H5)", "note": "Its own record has doubts.", "ωB97M-V": 125.4, "PW6B95-D3(BJ)": 132.6, "PBE0-D3(BJ)": 132.6, "r²SCAN-D4": 139.0}, {"member": "TiH3Cl + SiH4 → TiH4 + SiH3Cl", "ωB97M-V": 122.8, "PW6B95-D3(BJ)": 130.0, "PBE0-D3(BJ)": 129.7, "r²SCAN-D4": 137.1}, {"member": "TiHCl3 + SiH4 → TiH2Cl2 + SiH3Cl", "ωB97M-V": 101.2, "PW6B95-D3(BJ)": 111.6, "PBE0-D3(BJ)": 112.0, "r²SCAN-D4": 121.5}, {"member": "TiHCpCl2 + SiH4 → TiH2CpCl + SiH3Cl (Cp is cyclopentadienyl, C5H5)", "ωB97M-V": 99.2, "PW6B95-D3(BJ)": 108.3, "PBE0-D3(BJ)": 108.0, "r²SCAN-D4": 115.1}, {"member": "WH(O)2Cl + SiH4 → WH2(O)2 + SiH3Cl", "ωB97M-V": 62.2, "PW6B95-D3(BJ)": 68.6, "PBE0-D3(BJ)": 67.6, "r²SCAN-D4": 73.0}, {"member": "WH(O)Cl3 + SiH4 → WH2(O)Cl2 + SiH3Cl", "note": "Its own record has doubts.", "ωB97M-V": -22.7, "PW6B95-D3(BJ)": -11.0, "PBE0-D3(BJ)": -13.4, "r²SCAN-D4": -3.5}, {"member": "WH2(O)Cl2 + SiH4 → WH3(O)Cl + SiH3Cl", "ωB97M-V": 10.7, "PW6B95-D3(BJ)": 19.3, "PBE0-D3(BJ)": 17.4, "r²SCAN-D4": 24.4}, {"member": "WH2Cl3 + SiH4 → WH3Cl2 + SiH3Cl", "note": "Its own record has doubts.", "ωB97M-V": 14.9, "PW6B95-D3(BJ)": 22.9, "PBE0-D3(BJ)": 20.8, "r²SCAN-D4": 24.6}, {"member": "WH2Cl4 + SiH4 → WH3Cl3 + SiH3Cl", "note": "Its own record has doubts.", "ωB97M-V": -55.0, "PW6B95-D3(BJ)": -39.2, "PBE0-D3(BJ)": -46.2, "r²SCAN-D4": -32.9}, {"member": "WH3(O)Cl + SiH4 → WH4(O) + SiH3Cl", "ωB97M-V": 104.9, "PW6B95-D3(BJ)": 110.6, "PBE0-D3(BJ)": 109.5, "r²SCAN-D4": 114.8}, {"member": "WH3Cl2 + SiH4 → WH4Cl + SiH3Cl", "note": "Its own record has doubts.", "ωB97M-V": 62.6, "PW6B95-D3(BJ)": 69.6, "PBE0-D3(BJ)": 66.8, "r²SCAN-D4": 69.4}, {"member": "WH3Cl3 + SiH4 → WH4Cl2 + SiH3Cl", "ωB97M-V": 16.4, "PW6B95-D3(BJ)": 24.7, "PBE0-D3(BJ)": 23.4, "r²SCAN-D4": 28.1}, {"member": "WHCl4 + SiH4 → WH2Cl3 + SiH3Cl", "note": "Its own record has doubts.", "ωB97M-V": -15.4, "PW6B95-D3(BJ)": -3.9, "PBE0-D3(BJ)": -8.2, "r²SCAN-D4": -0.9}, {"member": "WHCl5 + SiH4 → WH2Cl4 + SiH3Cl", "note": "Its own record has doubts.", "ωB97M-V": -60.7, "PW6B95-D3(BJ)": -48.0, "PBE0-D3(BJ)": -50.4, "r²SCAN-D4": -43.4}, {"member": "ZrH2Cl2 + SiH4 → ZrH3Cl + SiH3Cl", "ωB97M-V": 129.4, "PW6B95-D3(BJ)": 134.4, "PBE0-D3(BJ)": 133.3, "r²SCAN-D4": 138.4}, {"member": "ZrH3Cl + SiH4 → ZrH4 + SiH3Cl", "ωB97M-V": 134.9, "PW6B95-D3(BJ)": 139.4, "PBE0-D3(BJ)": 138.2, "r²SCAN-D4": 143.5}, {"member": "ZrHCl3 + SiH4 → ZrH2Cl2 + SiH3Cl", "ωB97M-V": 121.4, "PW6B95-D3(BJ)": 127.3, "PBE0-D3(BJ)": 126.5, "r²SCAN-D4": 131.8}], "agreement": {"margin": 4.0, "all methods": {"on_each_member's_sign": {"agree": 54, "disagree": 1, "too_close_to_tell": 7}, "on_each_pair's_order": {"agree": 1738, "disagree": 19, "too_close_to_tell": 134}}, "PW6B95-D3(BJ) against ωB97M-V": {"on_each_member's_sign": {"agree": 56, "disagree": 1, "too_close_to_tell": 5}, "on_each_pair's_order": {"agree": 1771, "disagree": 3, "too_close_to_tell": 117}, "mean_difference": 6.32, "mean_absolute_difference_as_percent_of_the_mean_size": 10.2, "mean_absolute_difference_in_changes_between_members_as_percent_of_their_mean_size": 6.2}, "PBE0-D3(BJ) against ωB97M-V": {"on_each_member's_sign": {"agree": 56, "disagree": 0, "too_close_to_tell": 6}, "on_each_pair's_order": {"agree": 1770, "disagree": 1, "too_close_to_tell": 120}, "mean_difference": 4.84, "mean_absolute_difference_as_percent_of_the_mean_size": 7.9, "mean_absolute_difference_in_changes_between_members_as_percent_of_their_mean_size": 5.6}, "r²SCAN-D4 against ωB97M-V": {"on_each_member's_sign": {"agree": 55, "disagree": 1, "too_close_to_tell": 6}, "on_each_pair's_order": {"agree": 1744, "disagree": 18, "too_close_to_tell": 129}, "mean_difference": 9.21, "mean_absolute_difference_as_percent_of_the_mean_size": 16.0, "mean_absolute_difference_in_changes_between_members_as_percent_of_their_mean_size": 11.8}}}, {"quantity": "the enthalpy of the fastest path's highest saddle over the free reactants at 298 K, in kJ/mol", "methods_and_checks": ["Single points in def2-TZVPD in PySCF, on ωB97X-D3(BJ) structures (or in a few cases ωB97X-V's) that the learned potential OrbMol-v2 proposed, with harmonic thermal terms. Each is one reaction of free molecules in the gas, which was listed by rule, and the pair may react faster in another way. Against measurements on small molecules, ωB97M-V missed three of our five marks. Its reaction enthalpies are off by 7 kJ/mol on average (8%) in 27 cases with no transition metal, which passed, and by 20 (24%) in 14 with one, which missed. Its 16 rates of abstraction are off threefold on average, which passed. Its 12 other rates are off twentyfold, and their changes between like cases by 106%, which missed. The worst are its only two of transition metals: Ti(NMe2)4 with NH3 is ten million times too slow, for no known reason, and Fe(CO)4 with H2, which changes spin, 20,000 times too fast. Its 20 activation energies are off by 7 kJ/mol (42%), which missed. In that order CCSD(T), which lacks that Ti case, is off by 6%, 16%, elevenfold, eightfold and 21%. Four more cases have no calculated rate. Nearly all the rates are of silanes and germanes, and none is of Mo, W, Ru, Rh or Ir, nor of an exchange between centres, a silylation, an addition to an oxo or a transfer of O."], "members": [{"member": "AlH2Cl + SiH4 → AlH3 + SiH3Cl", "ωB97M-V": 77.7, "PW6B95-D3(BJ)": 68.6, "PBE0-D3(BJ)": 64.6, "r²SCAN-D4": 67.0}, {"member": "AlHCl2 + SiH4 → AlH2Cl + SiH3Cl", "ωB97M-V": 76.4, "PW6B95-D3(BJ)": 67.5, "PBE0-D3(BJ)": 63.5, "r²SCAN-D4": 66.9}, {"member": "BCl3 + SiH4 → BHCl2 + SiH3Cl", "ωB97M-V": 96.8, "PW6B95-D3(BJ)": 90.7, "PBE0-D3(BJ)": 84.5, "r²SCAN-D4": 92.5}, {"member": "BHCl2 + SiH4 → BH2Cl + SiH3Cl", "ωB97M-V": 81.3, "PW6B95-D3(BJ)": 74.0, "PBE0-D3(BJ)": 68.7, "r²SCAN-D4": 75.8}, {"member": "GeH2Cl2 + SiH4 → GeH3Cl + SiH3Cl", "ωB97M-V": 159.8, "PW6B95-D3(BJ)": 150.9, "PBE0-D3(BJ)": 146.4, "r²SCAN-D4": 148.6}, {"member": "GeH3Cl + SiH4 → GeH4 + SiH3Cl", "ωB97M-V": 181.6, "PW6B95-D3(BJ)": 173.2, "PBE0-D3(BJ)": 169.5, "r²SCAN-D4": 171.7}, {"member": "HfH2Cl2 + SiH4 → HfH3Cl + SiH3Cl", "ωB97M-V": 105.6, "PW6B95-D3(BJ)": 94.4, "PBE0-D3(BJ)": 92.7, "r²SCAN-D4": 97.7}, {"member": "HfHCl3 + SiH4 → HfH2Cl2 + SiH3Cl", "ωB97M-V": 102.6, "PW6B95-D3(BJ)": 91.1, "PBE0-D3(BJ)": 90.2, "r²SCAN-D4": 96.3}, {"member": "InH2Cl + SiH4 → InH3 + SiH3Cl", "ωB97M-V": 77.4, "PW6B95-D3(BJ)": 72.4, "PBE0-D3(BJ)": 67.1, "r²SCAN-D4": 66.5}, {"member": "InHCl2 + SiH4 → InH2Cl + SiH3Cl", "ωB97M-V": 77.2, "PW6B95-D3(BJ)": 73.0, "PBE0-D3(BJ)": 67.6, "r²SCAN-D4": 67.8}, {"member": "MoH(O)2Cl + SiH4 → MoH2(O)2 + SiH3Cl", "ωB97M-V": 82.8, "PW6B95-D3(BJ)": 77.9, "PBE0-D3(BJ)": 71.5, "r²SCAN-D4": 78.9}, {"member": "MoH3Cl + SiH4 → MoH4 + SiH3Cl (MoH3Cl as a triplet) (MoH4 as a triplet)", "ωB97M-V": 66.9, "PW6B95-D3(BJ)": 60.9, "PBE0-D3(BJ)": 52.6, "r²SCAN-D4": 63.4}, {"member": "MoH3Cl2 + SiH4 → MoH4Cl + SiH3Cl", "note": "Its own record has doubts.", "ωB97M-V": 61.2, "PW6B95-D3(BJ)": 57.7, "PBE0-D3(BJ)": 50.7, "r²SCAN-D4": 62.4}, {"member": "MoHCl3 + SiH4 → MoH2Cl2 + SiH3Cl (MoHCl3 as a triplet) (MoH2Cl2 as a triplet)", "ωB97M-V": 88.9, "PW6B95-D3(BJ)": 83.9, "PBE0-D3(BJ)": 77.3, "r²SCAN-D4": 84.6}, {"member": "MoHCl4 + SiH4 → MoH2Cl3 + SiH3Cl", "ωB97M-V": 37.5, "PW6B95-D3(BJ)": 33.7, "PBE0-D3(BJ)": 32.8, "r²SCAN-D4": 42.6}, {"member": "NbH2Cl3 + SiH4 → NbH3Cl2 + SiH3Cl", "note": "Its own record has doubts.", "ωB97M-V": 73.4, "PW6B95-D3(BJ)": 67.7, "PBE0-D3(BJ)": 65.6, "r²SCAN-D4": 72.4}, {"member": "NbH3Cl2 + SiH4 → NbH4Cl + SiH3Cl", "ωB97M-V": 71.7, "PW6B95-D3(BJ)": 58.2, "PBE0-D3(BJ)": 57.2, "r²SCAN-D4": 67.0}, {"member": "NbHCl4 + SiH4 → NbH2Cl3 + SiH3Cl", "ωB97M-V": 79.2, "PW6B95-D3(BJ)": 75.9, "PBE0-D3(BJ)": 74.8, "r²SCAN-D4": 84.5}, {"member": "NiH(tmeda)Cl + SiH4 → NiH2(tmeda) + SiH3Cl (tmeda is tetramethylethylenediamine, C6H16N2) (NiH(tmeda)Cl as a triplet)", "note": "Its own record has doubts.", "ωB97M-V": 76.1, "PW6B95-D3(BJ)": 70.4, "PBE0-D3(BJ)": 73.1, "r²SCAN-D4": 46.3}, {"member": "NiHCl + SiH4 → NiH2 + SiH3Cl (NiHCl as a triplet) (NiH2 as a triplet)", "note": "Its own record has doubts.", "ωB97M-V": 49.8, "PW6B95-D3(BJ)": 40.9, "PBE0-D3(BJ)": 35.3, "r²SCAN-D4": 27.7}, {"member": "PtHCl(CO)2 + SiH4 → PtH2(CO)2 + SiH3Cl", "ωB97M-V": 67.2, "PW6B95-D3(BJ)": 71.2, "PBE0-D3(BJ)": 74.4, "r²SCAN-D4": 76.3}, {"member": "RuHCl(CO)3 + SiH4 → RuH2(CO)3 + SiH3Cl", "note": "Its own record has doubts.", "ωB97M-V": 0.8, "PW6B95-D3(BJ)": 5.3, "PBE0-D3(BJ)": -1.5, "r²SCAN-D4": 4.1}, {"member": "SiCl4 + SiH4 → SiHCl3 + SiH3Cl", "ωB97M-V": 188.5, "PW6B95-D3(BJ)": 176.6, "PBE0-D3(BJ)": 171.1, "r²SCAN-D4": 176.7}, {"member": "SiH2Cl2 + SiH4 → SiH3Cl + SiH3Cl", "ωB97M-V": 174.5, "PW6B95-D3(BJ)": 163.6, "PBE0-D3(BJ)": 159.6, "r²SCAN-D4": 165.1}, {"member": "SiHCl3 + SiH4 → SiH2Cl2 + SiH3Cl", "ωB97M-V": 188.8, "PW6B95-D3(BJ)": 177.2, "PBE0-D3(BJ)": 173.3, "r²SCAN-D4": 178.6}, {"member": "SnH2Cl2 + SiH4 → SnH3Cl + SiH3Cl", "ωB97M-V": 134.5, "PW6B95-D3(BJ)": 125.5, "PBE0-D3(BJ)": 121.0, "r²SCAN-D4": 122.0}, {"member": "SnH3Cl + SiH4 → SnH4 + SiH3Cl", "ωB97M-V": 154.5, "PW6B95-D3(BJ)": 145.6, "PBE0-D3(BJ)": 141.7, "r²SCAN-D4": 143.2}, {"member": "SnHCl + SiH4 → SnH2 + SiH3Cl", "ωB97M-V": 67.2, "PW6B95-D3(BJ)": 60.0, "PBE0-D3(BJ)": 53.4, "r²SCAN-D4": 53.2}, {"member": "SnHCl3 + SiH4 → SnH2Cl2 + SiH3Cl", "ωB97M-V": 140.2, "PW6B95-D3(BJ)": 130.7, "PBE0-D3(BJ)": 126.4, "r²SCAN-D4": 127.4}, {"member": "TaH(CH3)3Cl + SiH4 → TaH2(CH3)3 + SiH3Cl", "ωB97M-V": 84.1, "PW6B95-D3(BJ)": 76.7, "PBE0-D3(BJ)": 74.4, "r²SCAN-D4": 81.0}, {"member": "TaH2Cl3 + SiH4 → TaH3Cl2 + SiH3Cl", "ωB97M-V": 74.8, "PW6B95-D3(BJ)": 72.7, "PBE0-D3(BJ)": 69.2, "r²SCAN-D4": 78.4}, {"member": "TaH3Cl2 + SiH4 → TaH4Cl + SiH3Cl", "ωB97M-V": 80.0, "PW6B95-D3(BJ)": 66.0, "PBE0-D3(BJ)": 65.2, "r²SCAN-D4": 74.1}, {"member": "TaHCl4 + SiH4 → TaH2Cl3 + SiH3Cl", "ωB97M-V": 85.0, "PW6B95-D3(BJ)": 81.7, "PBE0-D3(BJ)": 79.7, "r²SCAN-D4": 87.7}, {"member": "TiH(CH3)Cl2 + SiH4 → TiH2(CH3)Cl + SiH3Cl", "ωB97M-V": 98.7, "PW6B95-D3(BJ)": 96.8, "PBE0-D3(BJ)": 91.9, "r²SCAN-D4": 102.2}, {"member": "TiH(N(CH3)2)2Cl + SiH4 → TiH2(N(CH3)2)2 + SiH3Cl", "note": "Its own record has doubts.", "ωB97M-V": 118.1, "PW6B95-D3(BJ)": 109.4, "PBE0-D3(BJ)": 105.5, "r²SCAN-D4": 110.9}, {"member": "TiH3Cl + SiH4 → TiH4 + SiH3Cl", "ωB97M-V": 93.0, "PW6B95-D3(BJ)": 81.2, "PBE0-D3(BJ)": 78.2, "r²SCAN-D4": 86.9}, {"member": "TiHCl3 + SiH4 → TiH2Cl2 + SiH3Cl", "ωB97M-V": 95.6, "PW6B95-D3(BJ)": 83.0, "PBE0-D3(BJ)": 81.1, "r²SCAN-D4": 91.4}, {"member": "TiHCpCl2 + SiH4 → TiH2CpCl + SiH3Cl (Cp is cyclopentadienyl, C5H5)", "ωB97M-V": 89.8, "PW6B95-D3(BJ)": 82.0, "PBE0-D3(BJ)": 75.5, "r²SCAN-D4": 83.5}, {"member": "WH(O)2Cl + SiH4 → WH2(O)2 + SiH3Cl", "ωB97M-V": 96.9, "PW6B95-D3(BJ)": 93.1, "PBE0-D3(BJ)": 88.9, "r²SCAN-D4": 96.4}, {"member": "WH(O)Cl3 + SiH4 → WH2(O)Cl2 + SiH3Cl", "note": "Its own record has doubts.", "ωB97M-V": 66.5, "PW6B95-D3(BJ)": 62.6, "PBE0-D3(BJ)": 62.3, "r²SCAN-D4": 71.0}, {"member": "WH2(O)Cl2 + SiH4 → WH3(O)Cl + SiH3Cl", "ωB97M-V": 72.7, "PW6B95-D3(BJ)": 69.1, "PBE0-D3(BJ)": 63.1, "r²SCAN-D4": 71.8}, {"member": "WH2Cl3 + SiH4 → WH3Cl2 + SiH3Cl", "note": "Its own record has doubts.", "ωB97M-V": 53.1, "PW6B95-D3(BJ)": 46.9, "PBE0-D3(BJ)": 45.0, "r²SCAN-D4": 52.3}, {"member": "WH2Cl4 + SiH4 → WH3Cl3 + SiH3Cl", "note": "Its own record has doubts.", "ωB97M-V": 23.0, "PW6B95-D3(BJ)": 21.0, "PBE0-D3(BJ)": 18.5, "r²SCAN-D4": 32.1}, {"member": "WH3(O)Cl + SiH4 → WH4(O) + SiH3Cl", "ωB97M-V": 69.9, "PW6B95-D3(BJ)": 64.7, "PBE0-D3(BJ)": 58.3, "r²SCAN-D4": 65.3}, {"member": "WH3Cl2 + SiH4 → WH4Cl + SiH3Cl", "note": "Its own record has doubts.", "ωB97M-V": 66.5, "PW6B95-D3(BJ)": 69.3, "PBE0-D3(BJ)": 63.7, "r²SCAN-D4": 73.2}, {"member": "WH3Cl3 + SiH4 → WH4Cl2 + SiH3Cl", "ωB97M-V": 62.0, "PW6B95-D3(BJ)": 59.6, "PBE0-D3(BJ)": 55.6, "r²SCAN-D4": 62.0}, {"member": "WHCl4 + SiH4 → WH2Cl3 + SiH3Cl", "note": "Its own record has doubts.", "ωB97M-V": 37.6, "PW6B95-D3(BJ)": 34.2, "PBE0-D3(BJ)": 32.5, "r²SCAN-D4": 40.4}, {"member": "ZrH2Cl2 + SiH4 → ZrH3Cl + SiH3Cl", "ωB97M-V": 100.3, "PW6B95-D3(BJ)": 88.8, "PBE0-D3(BJ)": 86.6, "r²SCAN-D4": 92.8}, {"member": "ZrHCl3 + SiH4 → ZrH2Cl2 + SiH3Cl", "ωB97M-V": 97.1, "PW6B95-D3(BJ)": 86.1, "PBE0-D3(BJ)": 84.7, "r²SCAN-D4": 92.1}], "agreement": {"margin": 4.0, "all methods": {"on_each_member's_sign": {"agree": 48, "disagree": 0, "too_close_to_tell": 1}, "on_each_pair's_order": {"agree": 964, "disagree": 51, "too_close_to_tell": 161}}, "PW6B95-D3(BJ) against ωB97M-V": {"on_each_member's_sign": {"agree": 48, "disagree": 0, "too_close_to_tell": 1}, "on_each_pair's_order": {"agree": 1017, "disagree": 5, "too_close_to_tell": 154}, "mean_difference": -6.56, "mean_absolute_difference_as_percent_of_the_mean_size": 7.8, "mean_absolute_difference_in_changes_between_members_as_percent_of_their_mean_size": 11.2}, "PBE0-D3(BJ) against ωB97M-V": {"on_each_member's_sign": {"agree": 48, "disagree": 0, "too_close_to_tell": 1}, "on_each_pair's_order": {"agree": 1008, "disagree": 14, "too_close_to_tell": 154}, "mean_difference": -10.2, "mean_absolute_difference_as_percent_of_the_mean_size": 11.7, "mean_absolute_difference_in_changes_between_members_as_percent_of_their_mean_size": 11.9}, "r²SCAN-D4 against ωB97M-V": {"on_each_member's_sign": {"agree": 48, "disagree": 0, "too_close_to_tell": 1}, "on_each_pair's_order": {"agree": 992, "disagree": 34, "too_close_to_tell": 150}, "mean_difference": -4.74, "mean_absolute_difference_as_percent_of_the_mean_size": 7.9, "mean_absolute_difference_in_changes_between_members_as_percent_of_their_mean_size": 19.5}}}]}